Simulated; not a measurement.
{"formula": "Hf6Sn2B", "space_group": "P-62m", "property": "orbital make-up of the electronic states", "method": {"name": "r²SCAN, with Löwdin's projections of the states", "program": "our DFT code", "known_error": "In our tests on 61 crystals, our DFT code and VASP agreed within 0.05 eV on a centre and 1 point on a share nine times in ten, but another choice of orbitals often changes a share by 10 to 60% of itself, and typically moves a centre by 0.1 eV, or by 0.3 for an early metal's d and 0.7 for a metal's p."}, "notes": ["Our DFT code projects the states on free atoms' orbitals, made orthogonal by Löwdin's method, and our own script averages over energy, so counts and shares are approximate.", "A shell's centre is the mean energy of the middle 80% of its filled states, over all its element's atoms, and its marks are the means around their 10% and 90% points. Its count includes its share of the bonds, so a formally empty shell has one too.", "Energies are from the Fermi level, and states are counted down to −17 eV. A shell may have gaps between its marks, so its centre is a mean and needn't be a level. Weight in a distant band can pull a mark far out, and the centre too.", "Densities of states are of both spins, and are converged to about 5%, except beside narrow peaks and in dips. Those at the Fermi level are averaged over about 0.1 eV, so beside a steep edge they take in its tail.", "The rest of the states lies in shells that aren't named, such as most elements' outer s, or in no orbital, as between the atoms. Most metals' empty p shells aren't projected on, so their neighbours' counts and shares take in part of that weight.", "These states are calculated without spin–orbit coupling, which would split Hf 5d and Sn 5p."], "values": {"filled_shells": {"Hf 5d": {"electrons_per_atom": 3.0, "centre_eV": -1.71, "lower_mark_eV": -5.3, "upper_mark_eV": -0.4}, "B 2p": {"electrons_per_atom": 2.6, "centre_eV": -2.55, "lower_mark_eV": -4.4, "upper_mark_eV": -1.2}, "Sn 5s": {"electrons_per_atom": 1.2, "centre_eV": -8.09, "lower_mark_eV": -9.4, "upper_mark_eV": -4.8}, "Sn 5p": {"electrons_per_atom": 3.0, "centre_eV": -2.91, "lower_mark_eV": -5.1, "upper_mark_eV": -1.0}}, "states_at_the_fermi_level_per_eV_per_atom": 0.41, "mean_states_per_eV_per_atom_in_ranges_from_the_fermi_level": {"−1.5 to 0 eV": 0.91, "−0.3 to 0 eV": 0.51, "0 to 0.3 eV": 0.36, "0 to 1.5 eV": 0.6}, "shares_at_the_fermi_level_percent": {"Hf 5d": 88, "Sn 5p": 6, "B 2p": 2, "the rest": 4}, "states_at_the_fermi_level_per_eV_per_atom_of_its_element": {"Hf 5d": 0.55, "B 2p": 0.056, "Sn 5s": 0.005, "Sn 5p": 0.11}}, "structure": {"cell": {"a": 7.551, "c": 3.63}, "sites": [["Hf", "3f", 0.3894, 0, 0], ["Hf", "3g", 0.7698, 0, 0.5], ["B", "1a", 0, 0, 0], ["Sn", "2d", "1/3", "2/3", 0.5]], "relaxed_in": "r²SCAN", "starting_structure": "a guess, made by putting other elements into a known structure and scaling its cell"}, "ground_state": {"method": "r²SCAN", "program": "our DFT code", "energy_above_hull_meV_per_atom": 0, "magnetic_order": "none"}, "notes_on_the_results": {"notes": ["Within 1.5 eV of the Fermi level the density of states, per eV and atom and averaged over about 0.1 eV, is highest (1.56) at −0.65 eV. It stays above half of that from −1.23 to −0.33 eV. Within 1.5 eV of the Fermi level it is lowest (0.27) at the lower end of that range."]}, "run_times": {"this_property": ["Our DFT code, r²SCAN single point with density of states (9 atoms, 360 k-points, 1,800-point k-mesh for the density of states): 34 s on 16 vCPUs (AMD EPYC)."]}}